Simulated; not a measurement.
{"title": "Ordered monolayers of R–SH (R = undec-10-enyl) on bare anatase TiO₂(101)", "method": "Plane-wave PAW DFT in VASP 6.6.1, at 0 K with no vibrations. rev-vdW-DF2 relaxed the structures, and r²SCAN+rVV10, optB88-vdW and BEEF-vdW are single points on those. The three vdW-DFs use VASP's recommended PAW datasets at 500 eV, and r²SCAN+rVV10 harder ones at 600 eV. The single points have real-space projectors, a dipole correction and on a metal a finer mesh of k-points than the relaxations. Smearing is Gaussian, of 0.15 eV on a metal and otherwise 0.03, and energies are extrapolated to none. At each density, rigid molecules with extended chains were packed from random starts, the learned potential PET-MAD-S with D3 relaxed and varied the best of those, and DFT relaxed the lowest few. The free molecule is the lowest of up to four conformers, with its chain extended. A second search on the potential began from the lowest arrangements of the heads and their protons that it had found with ethyl tails. Where a layer seemed to lie too high it had a further start, which was built from a like layer with another tail or on a like face, or came from a longer search on the potential.", "known_errors": "This kind of calculation missed our marks against measured monolayers, each of which was compared at its measured density, or else at the one with the lowest energy per molecule. For 33 layers the change of work function was off by 0.5 to 0.6 eV (69 to 87%, by the functional), mostly too negative, which is about as poor as guessing one value. Only 8 of those were measured from a clean face, and there rev-vdW-DF2 was off by 0.4 eV (56%). The tilts of 22 were off by 23° (109%), mostly too large. The thicknesses of 13 were off by 18%, and the densities of 18 by 19%, both mostly too small. The energies are unchecked. A second, harder search of 55 random layers found a packing over 0.1 eV lower for 3 of them, by up to 0.3 eV (16%). It moved their changes of work function, which depend strongly on the packing, by about 0.14 eV (12%) on average, and by up to 1.6 eV. Finer k-points moved 16 layers' energies by at most 0.02 eV (0.3% on average). The layer is a perfect crystal with at most three molecules in its cell, on a flat face. So small a cell can space the heads unevenly, which overstates a layer's crowding. A real layer has disordered chains, domains and pinholes, and may rebuild the face, as thiolates do on Cu, Ag and Au by binding adatoms. The search started from the stated form of the head, with acidic protons free to move, so another form may be lower. No barrier to forming the layer, or to its falling apart, was calculated. The energies leave out the entropy that a gas loses on binding, and any solvent, so they don't by themselves say which density forms. ", "face": {"name": "bare anatase TiO₂(101)", "made": "The slab was cut from the bulk crystal, with 4 corrugated layers, of which the lowest is held. Its back is bare and relaxed. It keeps the lattice constants of r²SCAN+rVV10, and was relaxed again in each layer's own cell."}, "molecule": {"formula": "C₁₁H₂₂S", "smiles": "SCCCCCCCCCC=C", "R": "undec-10-enyl"}, "equation": "R–SH → RS* + H*", "notation": "* marks what is on the face, and a negative energy is downhill from the clean face and the gas. The H* is on one of the face's anions. A tilt is from the face's normal, and the thickness runs from the clean face's highest atom to each molecule's highest, both other than H, and is averaged over the cell's molecules. The change of work function is that of the vacuum level over the face, against that under the slab. It leaves out band bending.", "layers": [{"molecules_per_nm²": 5.17, "area_per_molecule_Å²": 19.3, "molecules_in_the_cell": 2, "k_points": "3×3", "energy_of_the_equation_per_molecule_eV": {"rev-vdW-DF2": -1.57, "r²SCAN+rVV10": -1.7, "optB88-vdW": -2.03, "BEEF-vdW": -0.94}, "energy_per_area_in_rev-vdW-DF2_eV_per_nm²": -8.1, "change_of_work_function_eV": {"rev-vdW-DF2": -1.85, "r²SCAN+rVV10": -1.89, "optB88-vdW": -1.86, "BEEF-vdW": -1.85}, "tilt_of_each_tail_degrees": [30, 30], "thickness_Å": 13.8, "gauche_bonds_within_the_cell's_tails": 0, "each_molecule's_bonds_to_the_face_Å": ["S–Ti 2.82", "S–Ti 2.82"], "packings_relaxed_with_the_potential": 476, "DFT's_other_packings_above_it_eV_per_molecule": [0.07, 0.18, 0.23], "doubts": ["Some of these results are doubtful; see the notes after them."], "notes_on_the_results": {"doubts": ["Protons moved as it relaxed. In each cell the molecules have given none to the face, where by the equation they give 2. The values are of the relaxed structure."]}}, {"molecules_per_nm²": 3.45, "area_per_molecule_Å²": 29.0, "molecules_in_the_cell": 2, "k_points": "2×2", "energy_of_the_equation_per_molecule_eV": {"rev-vdW-DF2": -1.55, "r²SCAN+rVV10": -1.64, "optB88-vdW": -1.99, "BEEF-vdW": -1.16}, "energy_per_area_in_rev-vdW-DF2_eV_per_nm²": -5.3, "change_of_work_function_eV": {"rev-vdW-DF2": -1.35, "r²SCAN+rVV10": -1.38, "optB88-vdW": -1.36, "BEEF-vdW": -1.35}, "tilt_of_each_tail_degrees": [53, 51], "thickness_Å": 10.2, "gauche_bonds_within_the_cell's_tails": 0, "each_molecule's_bonds_to_the_face_Å": ["S–Ti 2.73", "S–Ti 2.82"], "packings_relaxed_with_the_potential": 455, "DFT's_other_packings_above_it_eV_per_molecule": [0.05, 0.18], "doubts": ["Some of these results are doubtful; see the notes after them."], "notes_on_the_results": {"doubts": ["Protons moved as it relaxed. In each cell the molecules have given none to the face, where by the equation they give 2. The values are of the relaxed structure."]}}, {"molecules_per_nm²": 2.58, "area_per_molecule_Å²": 38.7, "molecules_in_the_cell": 1, "k_points": "3×3", "energy_of_the_equation_per_molecule_eV": {"rev-vdW-DF2": -1.61, "r²SCAN+rVV10": -1.71, "optB88-vdW": -2.04, "BEEF-vdW": -1.24}, "energy_per_area_in_rev-vdW-DF2_eV_per_nm²": -4.2, "change_of_work_function_eV": {"rev-vdW-DF2": -1.15, "r²SCAN+rVV10": -1.16, "optB88-vdW": -1.16, "BEEF-vdW": -1.14}, "tilt_of_each_tail_degrees": [63], "thickness_Å": 8.4, "gauche_bonds_within_the_cell's_tails": 0, "each_molecule's_bonds_to_the_face_Å": ["S–Ti 2.73"], "packings_relaxed_with_the_potential": 225, "DFT's_other_packings_above_it_eV_per_molecule": [0.01, 0.19], "doubts": ["Some of these results are doubtful; see the notes after them."], "notes_on_the_results": {"doubts": ["Protons moved as it relaxed. In each cell the molecules have given none to the face, where by the equation they give 1. The values are of the relaxed structure."]}}], "between_the_densities": {"molecules_per_nm²_with_the_lowest_energy_per_molecule": {"rev-vdW-DF2": 2.58, "r²SCAN+rVV10": 2.58, "optB88-vdW": 2.58, "BEEF-vdW": 2.58}, "one_density_is_within_0.05_eV_of_the_lowest_in_every_method": true, "energy_of_each_added_molecule_eV": {"from 2.58 to 3.45 per nm²": {"rev-vdW-DF2": -1.4, "r²SCAN+rVV10": -1.4, "optB88-vdW": -1.8, "BEEF-vdW": -0.9}, "from 3.45 to 5.17 per nm²": {"rev-vdW-DF2": -1.6, "r²SCAN+rVV10": -1.8, "optB88-vdW": -2.1, "BEEF-vdW": -0.5}}, "note": "An added molecule's energy is a small difference between two layers, which magnifies their errors several times."}, "structure_of_one_layer": {"molecules_per_nm²": 5.17, "cell_Å": [[1.888, 5.124, 0.0], [-7.55, 0.0, 0.0], [0.0, 0.0, 48.0]], "atoms_Å": ["O -3.78 1.53 1.00 held", "Ti -3.78 3.12 1.88 held", "O -5.66 3.63 1.66 held", "O -3.78 5.08 2.40 held", "Ti -3.78 0.34 2.41 held", "O -3.78 2.17 3.38 held", "O -5.66 5.03 4.47", "Ti -0.00 1.65 5.34", "O -5.66 2.07 5.39", "O -0.00 3.56 5.98", "Ti -5.66 3.94 6.05", "O -0.00 0.62 6.89", "O -5.66 3.52 8.02", "Ti -0.00 0.19 8.86", "O -5.66 0.58 8.93", "O -0.00 2.07 9.52", "Ti -5.66 2.47 9.59", "O -5.67 4.25 10.43", "O -5.66 2.02 11.55", "Ti -5.66 3.85 12.44", "O -0.00 4.24 12.48", "O -0.00 0.58 13.22", "Ti -5.67 1.07 13.11", "O -5.68 2.73 13.95", "O -0.00 1.53 1.00 held", "Ti -0.00 3.12 1.88 held", "O -1.89 3.63 1.66 held", "O -0.00 5.08 2.40 held", "Ti -0.00 0.34 2.41 held", "O -0.00 2.17 3.38 held", "O -1.89 5.03 4.47", "Ti -3.78 1.65 5.34", "O -1.89 2.07 5.39", "O -3.78 3.56 5.98", "Ti -1.89 3.94 6.05", "O -3.78 0.62 6.89", "O -1.89 3.52 8.02", "Ti -3.78 0.19 8.85", "O -1.89 0.58 8.93", "O -3.78 2.08 9.52", "Ti -1.89 2.47 9.59", "O -1.89 4.25 10.43", "O -1.89 2.02 11.55", "Ti -1.89 3.85 12.44", "O -3.78 4.24 12.47", "O -3.78 0.58 13.22", "Ti -1.90 1.07 13.11", "O -1.90 2.73 13.95", "S -1.83 10.20 15.71", "C -1.04 11.60 16.57", "C -0.66 11.31 18.02", "C -0.22 12.59 18.75", "C 0.15 12.37 20.22", "C 0.53 13.66 20.93", "C 0.91 13.47 22.40", "C 1.26 14.78 23.11", "C 1.66 14.61 24.58", "C 2.03 15.95 25.24", "C 2.50 15.83 26.66", "C 2.06 16.57 27.67", "H -0.19 11.95 15.96", "H -1.80 12.40 16.52", "H -1.52 10.86 18.55", "H 0.15 10.56 18.05", "H 0.63 13.05 18.21", "H -1.04 13.34 18.69", "H -0.70 11.89 20.74", "H 0.99 11.65 20.28", "H -0.31 14.38 20.87", "H 1.37 14.15 20.40", "H 0.07 12.98 22.94", "H 1.76 12.77 22.47", "H 2.09 15.27 22.56", "H 0.40 15.47 23.04", "H 2.52 13.92 24.65", "H 0.84 14.13 25.14", "H 2.84 16.41 24.63", "H 1.18 16.65 25.19", "H 3.27 15.08 26.85", "H 1.28 17.33 27.53", "H 2.45 16.45 28.68", "S -7.49 5.07 15.71", "C -6.71 6.48 16.58", "C -6.32 6.19 18.02", "C -5.88 7.46 18.75", "C -5.52 7.24 20.22", "C -5.13 8.53 20.94", "C -4.76 8.33 22.41", "C -4.40 9.63 23.12", "C -4.00 9.46 24.59", "C -3.62 10.79 25.26", "C -3.15 10.64 26.67", "C -3.59 11.36 27.71", "H -5.86 6.83 15.97", "H -7.46 7.28 16.52", "H -7.18 5.74 18.55", "H -5.51 5.43 18.05", "H -5.03 7.92 18.22", "H -6.70 8.21 18.69", "H -6.36 6.76 20.75", "H -4.68 6.51 20.28", "H -5.97 9.24 20.88", "H -4.29 9.01 20.41", "H -5.59 7.83 22.94", "H -3.90 7.63 22.48", "H -3.57 10.13 22.58", "H -5.26 10.33 23.06", "H -3.15 8.76 24.66", "H -4.82 8.98 25.15", "H -2.82 11.25 24.65", "H -4.48 11.49 25.22", "H -2.36 9.89 26.84", "H -4.37 12.11 27.59", "H -3.18 11.22 28.71", "H -6.38 4.31 15.48", "H -2.61 4.31 15.48"]}, "run_times": ["rev-vdW-DF2 relaxation of a molecule in VASP, with the learned potential PET-MAD-S choosing the steps, 4 runs (34 atoms): 273 to 756 s each on 32 vCPUs (AMD EPYC).", "single points of a molecule in VASP, in rev-vdW-DF2, optB88-vdW, BEEF-vdW (34 atoms): 406 s on 32 vCPUs (AMD EPYC).", "single points of a molecule in VASP, in r²SCAN+rVV10 (34 atoms): 473 s on 32 vCPUs (Intel Xeon).", "search over packings with the learned potential PET-MAD-S and D3, 12 runs (66 to 140 atoms): 519 to 1,961 s each on 32 vCPUs (AMD EPYC, Intel Xeon).", "rev-vdW-DF2 relaxation in VASP, with the learned potential PET-MAD-S choosing the steps, 13 runs (72 to 140 atoms): 538 to 3,001 s each on 32 vCPUs (AMD EPYC, Intel Xeon).", "rev-vdW-DF2 relaxation in VASP, with the learned potential PET-MAD-S choosing the steps, 3 runs (48 atoms): 416 to 5,595 s each on 16 vCPUs (AMD EPYC).", "single points in VASP, in rev-vdW-DF2, optB88-vdW, BEEF-vdW, 4 runs (72 to 140 atoms): 661 to 1,381 s each on 32 vCPUs (AMD EPYC, Intel Xeon).", "single points in VASP, in r²SCAN+rVV10, 5 runs (48 to 140 atoms): 847 to 2,876 s each on 32 vCPUs (AMD EPYC, Intel Xeon).", "single points in VASP, in rev-vdW-DF2, with spin, 3 runs (82 to 140 atoms): 668 to 1,118 s each on 32 vCPUs (AMD EPYC, Intel Xeon).", "single points in VASP, in rev-vdW-DF2, optB88-vdW, BEEF-vdW (48 atoms): 981 s on 16 vCPUs (AMD EPYC).", "search over packings with the learned potential PET-MAD-S and D3, 6 runs (57 to 82 atoms): 219 to 878 s each on 16 vCPUs (AMD EPYC, Intel Xeon)."]}